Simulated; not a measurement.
{"material": "R3m BaTiO₃(11-20) on F-43m TiNiSn(110)", "family": "junctions of semiconductors and insulators", "design": {"substrate": "TiNiSn", "film": "BaTiO3 R3m", "fit": 1}, "method": "One abrupt interface between two stoichiometric slabs in vacuum, at 0 K, with the film strained to the substrate. Indices are on the axes of each space group's standard setting. Each crystal was relaxed beforehand in r²SCAN+rVV10 in VASP. The learned potential PET-MAD ranked its faces and endings, and with D3 chose the arrangement, and but for magnetic metals and some other magnets set the film's thinning and inner displacements and each slab's far face, which DFT holds as they are. r²SCAN+rVV10 in our DFT code (PAW, 480 eV, dipole correction) relaxed up to 6 Å on each side of the interface, and the same atoms of each slab alone, for up to three pairs of endings. The values are those of the pair with the highest work of separation less the cost of its two cuts, which is the potential's less what the bare slabs gain in DFT. Band edges are those of the unstrained bulk crystals in HSE06, plus any spin–orbit shift from r²SCAN in VASP, lined up by the atoms' potentials in each slab's middle, and followed to the interface along any field there.", "check_against_measurements": {"summary": "The valence offsets were compared with published measurements on 103 pairs, whatever face was measured, and the conduction offsets on 40, many of them derived from measured gaps. They were 0.91 and 0.93 eV off (root mean square). Half of the valence offsets were within 0.38 eV, but 19 missed by over 1 eV, and the worst by 3.9 eV. Sorted afterwards, those with a face that is said to be made neutral by a partly filled plane, or with a warning of a field, did no better than predicting no change, and those with a gap of over 6 eV were about 1.2 eV off. The work and the dipole are unchecked. About a fifth of the library was added after this comparison: most of its magnets, ordered alloys and semimetals, every crystal of over 24 atoms, and those with Pr, Nd or a noble gas.", "properties": {"valence offset": {"bar": "missed, with a mean error in a change of 0.92 eV, against a bar of 0.35 and 1.76 for predicting no change", "least_change_taken_as_resolved": "0.95 eV"}, "conduction offset": {"bar": "missed, with a mean error in a change of 0.70 eV, against a bar of 0.35 and 1.42 for predicting no change", "least_change_taken_as_resolved": "0.95 eV"}}}, "known_limit": "Our DFT code often warns that a k-mesh, which is shifted off Γ, lacks the crystal's symmetry. For 107 bulk crystals with that warning, the HSE06 gaps were within 0.1 eV of VASP's. Its effect on the slabs is untested.", "warnings": ["Nothing tests how far the two crystals would react in time, or whether this interface could be grown. Other faces, endings or oxygen contents can give very different values."], "caution": "Some of these results are doubtful; see the notes after them.", "substrate": {"formula": "TiNiSn", "space_group": "F-43m", "lattice_lengths_A": [5.893, 5.893, 5.893], "face": "(110)", "cells_in_the_ending": 1, "outer_planes_before_relaxing": "TiNiSn, TiNiSn at 2.1 Å", "on_the_relaxed_bare_face": "each element's outermost atom lies at a depth of 0.0 Å for Sn, 0.3 Å for Ti and 0.3 Å for Ni", "hse06_gap_eV": 0.6, "r2scan_rvv10_gap_without_spin_orbit_coupling_eV": 0.54, "spin_orbit_coupling_included": true, "bare_ionisation_energy_eV": 4.86, "bare_electron_affinity_eV": 4.27}, "film": {"formula": "BaTiO3", "space_group": "R3m", "lattice_lengths_A": [5.654, 5.654, 6.944], "face": "(11-20)", "cells_in_the_ending": 1, "outer_planes_before_relaxing": "O, BaTiO at 1.4 Å, O₂ at 2.8 Å (the cut goes through a plane of O₂, and leaves it partly filled, with O)", "on_the_relaxed_bare_face": "each element's outermost atom lies at a depth of 0.0 Å for O, 1.0 Å for Ba and 1.2 Å for Ti", "note": "The lattice lengths are the unstrained crystal's, and the bare levels the strained film's.", "hse06_gap_eV": 3.67, "r2scan_rvv10_gap_without_spin_orbit_coupling_eV": 2.6, "spin_orbit_coupling_included": true, "bare_ionisation_energy_eV": 6.94, "bare_electron_affinity_eV": 3.27}, "fit": "1 cell of BaTiO₃(11-20) on 1 of TiNiSn(110), with [1-10-1] along [1-10], in 24.6 Å² and 68 atoms; the film is strained by +4.2% and +3.9% in the plane and −1.1% along its normal", "values": {"valence_offset_eV": -3.44, "conduction_offset_eV": -0.36, "work_of_separation_J_per_m2": 2.23, "shortest_distance_across_A": 1.83, "interface_dipole_eV": -1.36, "alignment": "staggered (type II), with the lower conduction edge in BaTiO₃ and the higher valence edge in TiNiSn"}, "standard_errors": {"valence_offset_eV": 0.2, "conduction_offset_eV": 0.2, "interface_dipole_eV": 0.2}, "definitions": {"valence_offset_eV": "The film's valence edge less the substrate's.", "conduction_offset_eV": "The film's conduction edge less the substrate's.", "work_of_separation_J_per_m2": "The energy to part the interface into two relaxed slabs, with the film still strained.", "shortest_distance_across_A": "The shortest distance between an atom of the substrate and one of the film.", "interface_dipole_eV": "How far joining raises the film's levels against the substrate's, from where a common vacuum level puts them.", "standard_errors": "Rough allowances for tied endings, a field in a slab, charge in r²SCAN's bands or a semimetal's gap on the k-mesh. They aren't statistical, and leave out the method's own error."}, "search": ["the learned potential PET-MAD, with D3's dispersion, relaxed 32 placings, and has a work of separation of 2.22 J/m² for this one", "TiNiSn ends, before relaxing and in one cell of its face, in TiNiSn, TiNiSn at 2.1 Å", "BaTiO₃ ends, before relaxing and in one cell of its face, in O, BaTiO at 1.4 Å, O₂ at 2.8 Å (the cut goes through a plane of O₂, and leaves it partly filled, with O)"], "other_endings": [], "bonding": "shortest distance across 1.83 Å (O–Ti, the film's atom first); contacts within 1.17 times their covalent radii and 0.7 Å of both atoms' shortest: O–Ti 4.1 per nm² at 1.83 Å, Ti–Sn 4.1 per nm² at 3.40 Å, Ba–Sn 8.1 per nm² at 3.61–3.69 Å", "structure": {"cell_A": [[4.167, 0.0, 0.0], [0.0, 5.893, 0.0], [0.0, 0.0, 56.0]], "symbols": "Ti Ni Sn Ti Ni Sn Ti Ni Sn Ti Ni Sn Ti Ni Sn Ti Ni Sn Ti Ni Sn Ti Ni Sn Ti Ni Sn Ti Ni Sn Ti Ni Sn O Ba Ti O O O Ba Ti O O O Ba Ti O O O Ba Ti O O O Ba Ti O O O Ba Ti O O O Ba Ti O O", "substrate_atoms": 33, "positions_from_the_learned_potential_A": [[0.0, 5.79, 7.44], [2.08, 4.35, 7.43], [0.0, 2.87, 7.15], [2.09, 2.94, 9.34], [0.0, 1.46, 9.37], [2.08, 0.01, 9.41], [0.0, 0.0, 11.47], [2.08, 4.42, 11.47], [4.17, 2.95, 11.45], [2.08, 2.95, 13.53], [0.0, 1.47, 13.53], [2.08, 0.0, 13.53], [0.0, 0.0, 15.62], [2.08, 4.42, 15.62], [0.0, 2.95, 15.62], [2.08, 2.95, 17.7], [0.0, 1.47, 17.7], [2.08, 0.0, 17.7], [0.0, 0.0, 19.78], [2.08, 4.42, 19.78], [0.0, 2.95, 19.78], [2.08, 2.95, 21.87], [0.0, 1.47, 21.87], [2.08, 0.0, 21.87], [0.0, 0.01, 23.94], [2.08, 4.42, 23.93], [4.17, 2.95, 23.94], [2.09, 2.95, 26.03], [4.16, 1.46, 26.01], [2.08, 0.02, 25.99], [4.16, 5.71, 28.02], [2.08, 4.32, 27.99], [0.0, 2.88, 28.12], [0.02, 0.29, 48.85], [2.17, 1.71, 47.82], [0.16, 4.95, 47.64], [2.02, 4.58, 47.69], [0.02, 0.17, 46.21], [4.16, 3.01, 46.44], [2.18, 4.69, 44.91], [0.18, 1.86, 44.98], [2.01, 1.71, 44.98], [0.01, 3.1, 43.57], [0.01, 0.15, 43.54], [2.18, 1.78, 42.15], [0.17, 4.83, 42.15], [2.02, 4.64, 42.15], [0.01, 0.15, 40.77], [0.01, 3.09, 40.74], [2.18, 4.73, 39.36], [0.17, 1.88, 39.36], [2.02, 1.7, 39.36], [0.01, 3.1, 37.98], [0.01, 0.15, 37.94], [2.18, 1.78, 36.56], [0.17, 4.83, 36.56], [2.02, 4.64, 36.56], [0.01, 0.18, 35.18], [0.01, 3.09, 35.04], [2.19, 4.65, 33.82], [0.18, 1.78, 33.73], [1.99, 1.66, 33.7], [4.14, 3.0, 32.23], [0.0, 0.07, 32.44], [2.14, 1.65, 30.84], [0.2, 4.68, 31.14], [1.98, 4.54, 31.07], [4.14, 0.16, 29.8]], "relaxed_positions_A": [[0.0, 5.79, 7.44], [2.08, 4.35, 7.43], [0.0, 2.87, 7.15], [2.09, 2.94, 9.34], [0.0, 1.46, 9.37], [2.08, 0.01, 9.41], [0.0, 0.0, 11.47], [2.08, 4.42, 11.47], [4.17, 2.95, 11.45], [2.08, 2.95, 13.53], [0.0, 1.47, 13.53], [2.08, 0.0, 13.53], [0.0, 0.0, 15.62], [2.08, 4.42, 15.62], [0.0, 2.95, 15.62], [2.08, 2.95, 17.7], [0.0, 1.47, 17.7], [2.08, 0.0, 17.7], [0.0, 0.0, 19.78], [2.08, 4.42, 19.78], [0.0, 2.95, 19.78], [2.08, 2.95, 21.87], [0.0, 1.47, 21.87], [2.08, 0.0, 21.87], [-0.0, 0.02, 23.95], [2.08, 4.44, 23.94], [4.17, 2.97, 23.95], [2.08, 3.0, 26.05], [4.17, 1.5, 26.03], [2.08, 0.08, 25.98], [4.16, 5.75, 28.02], [2.08, 4.4, 27.94], [0.0, 2.92, 28.19], [0.02, 0.17, 48.85], [2.17, 1.58, 47.82], [0.15, 4.82, 47.64], [2.01, 4.45, 47.69], [0.02, 0.04, 46.21], [4.16, 2.89, 46.44], [2.18, 4.56, 44.91], [0.18, 1.73, 44.98], [2.01, 1.58, 44.98], [0.01, 2.97, 43.57], [0.01, 0.02, 43.54], [2.18, 1.65, 42.16], [0.16, 4.7, 42.16], [2.01, 4.52, 42.16], [0.01, 0.02, 40.78], [0.01, 2.97, 40.74], [2.18, 4.6, 39.36], [0.16, 1.75, 39.36], [2.01, 1.57, 39.36], [0.01, 2.97, 37.98], [0.01, 0.02, 37.95], [2.18, 1.65, 36.56], [0.16, 4.7, 36.56], [2.01, 4.52, 36.56], [0.01, 0.07, 35.22], [0.0, 2.99, 35.09], [2.19, 4.56, 33.82], [0.18, 1.69, 33.74], [1.99, 1.57, 33.74], [4.15, 2.91, 32.28], [-0.0, -0.01, 32.49], [2.15, 1.57, 30.86], [0.2, 4.6, 31.13], [1.99, 4.46, 31.11], [4.16, 0.08, 29.83]], "largest_force_eV_per_A": 0.026}, "notes_on_the_results": {"warnings": ["In the slab of BaTiO₃, the elements' potentials have shifted from the bulk's by amounts that differ by 0.67 eV, and their mean places its edges.", "BaTiO₃'s bare levels, and so the dipole, are those of its partly filled plane, and may be far from a real surface's. So may the line-up, where the crystals hardly bond.", "In r²SCAN's narrower gaps the two crystals' bands overlap, so charge that passes between them may make the offsets too small."]}, "run_times": ["structure search with the learned potential PET-MAD and D3 (68 atoms): 223 s on 16 vCPUs (AMD EPYC).", "r²SCAN+rVV10 potentials and edges of a bulk crystal in our DFT code, 2 runs (3 to 5 atoms): 7 to 8 s each on 16 vCPUs (AMD EPYC, Intel Xeon).", "HSE06 band edges of a bulk crystal in our DFT code, 2 runs (3 to 5 atoms): 6 to 9 s each on 16 vCPUs (AMD EPYC, Intel Xeon).", "r²SCAN+rVV10 relaxation of a slab in our DFT code, 3 runs (33 to 68 atoms): 66 to 184 s each on 16 vCPUs (AMD EPYC, Intel Xeon).", "r²SCAN+rVV10 single point of a slab in our DFT code, 3 runs (33 to 68 atoms): 21 to 98 s each on 16 vCPUs (AMD EPYC, Intel Xeon)."]}